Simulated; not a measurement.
{"film": "amorphous In–Ga oxide (In:Ga = 1:2)", "defect": "an oxygen vacancy", "series": "Oxygen vacancies in amorphous In–Ga oxide (In:Ga = 1:2), from site to site", "method": "Plane-wave PAW DFT in our DFT code, at the one k-point (¼, ¼, ¼) and at the film's own fixed lattice. r²SCAN found the structures, with the middle of a smooth cutoff at 330 eV in the searches and then at 540 eV. HSE06, DD-PBE0 and HISS are single points at those structures, at 510 eV. DD-PBE0 has 1/ε∞ = 0.284 of exact exchange, by the film's calculated ε∞, and HISS is a double range-separated hybrid. An even number of electrons was relaxed without spin, and then tested for a lower magnetic state in r²SCAN, but in the hybrids only at saddles with a narrow gap. \"HSE06, relaxed\" is no single point, but has each structure converged again in HSE06. At each charge DFT relaxed starting structures about the site, and for a full shell that stayed there a learned potential proposed more. The lowest form at the site was taken, which needn't be the lowest in the cell. Where hops were searched, it then settled, step by step, into any lower minimum that it reaches with its electrons kept, either over less than 0.2 eV or, if that minimum is no hop away, by a way no higher than its lowest hop. Values are for the settled form unless they say otherwise. A vacancy lies at that O site of the perfect film which is left over when all O are matched to those by the least movement, so it can move while trapped electrons stay on some of the same metals. An ionised one often settles at another site, and its main level then includes that move. Annealing, which wasn't done, would let an ionised one find lower sites and the glass close up further about it, and so raise its levels. A hop moves an O or H by over 1.5 Å to another site, or changes what an H is bonded to. It keeps any trapped electrons at every minimum and saddle on its way, and in r²SCAN has a barrier back of at least 0.15 eV. Its barrier is r²SCAN's highest saddle over the start, with no zero-point energy or correction for images. Where it has several, those within 0.1 eV of that one were tested too, and some lower ones, as where its prefactor is large. Its rate adds the waiting time over any of them that lengthens the wait by a quarter or more in some method. An untested one may still be the slowest. A rate is along that one way, and counts no time in any minimum but the start. A hop's end may fall further. A single hop may be undone, so these aren't the activation energies of diffusion. Climbing-image nudged elastic bands (NEBs) ran towards the likeliest neighbouring minima. A saddle was sought at each hump, and any that converged was relaxed down both sides, until saddles, or NEBs with no hump, joined the two ends, or a few rounds had run. The lowest hops found are given, with each sort of end in turn. Rates are from harmonic transition-state theory with quantum modes and no thermal expansion, times Skodje and Truhlar's tunnelling factor for a parabolic barrier. A prefactor is one saddle's rate divided by exp(−barrier/kT), so it includes the zero-point energy, which the barrier leaves out. Every method's rate has r²SCAN's prefactor, in which any other mode within 15 cm⁻¹ of zero counts as 15. The modes are the whole cell's, at the lower cutoff. Structures and charges are r²SCAN's. In, Ga and Zn count as bonded to O within 2.65, 2.35 and 2.5 Å, and to H within 2.45, 2.2 and 2.25. A bond to O is broken or made if it passes that by 0.15 Å on both sides. Coordinates are in Å from the O, the vacant site, the H or the middle of two H.", "film's_making": "The film is modelled by 8 cubic, periodic and stoichiometric cells of 180 atoms, with no surface and no hydrogen of their own. A learned potential cooled each from a melt, at 10 K/ps from 1,900 to 700 K, at no pressure. r²SCAN relaxed the cells to zero pressure, though a cube keeps a shear stress of about 1 GPa, and aged them: it put a vacancy (neutral, and +2) or a proton at each O, or a hydride beside each metal atom, relaxed, undid that and relaxed again, and kept any form that was over 0.04 eV lower with no O–O or metal–metal bond. A wider search can still find lower ones. A sputtered or ALD film isn't made so, and its structure may differ.", "known_errors": "At 34 sites r²SCAN's search was repeated with twice the effort and another seed. Of their 50 lowest barriers, 37 stayed within 0.05 eV. The rest moved by a median of 24%, and three several-fold, mostly as the defect began in another form. At the full cutoff and with opposite finite differences, 12 hops' r²SCAN prefactors moved by 0.08 of a decade (root mean square; 20%), but the harmonic approximation itself wasn't tested. Converged again in cells eight times as large, in r²SCAN at the lower cutoff, 61 barriers moved by 0.10 eV (root mean square; 12% of their mean), and most where the defect rearranges the film widely. Nine more had saddles whose filled level lay over r²SCAN's conduction edge or within 0.3 eV of it, and at least four of those ionised. Even with their electrons kept at the defect, the nine fell by 25% on average (17% in HSE06 at those structures), and two by over 75%. At the same structures, 31 r²SCAN barriers differed in VASP by 0.05 eV (root mean square; 6%). Against the RPA at the same structures, 36 barriers of defects with H were on average 12% lower in r²SCAN, and 7 to 8% in HSE06 and DD-PBE0, while HISS's scattered by 12%. For 24 of bare vacancies, the root mean square difference was 5% in HSE06 and DD-PBE0, 10% in r²SCAN and 14% in HISS. ", "lab_check": "We found no measured barrier or rate that is known to be this defect's, so these values are unchecked. Models of films' anneals and transistors' drift that were built on like calculations have missed their tests against measurements.", "cell": {"atoms": "In24 Ga48 O108", "side_Å": 13.18, "film's_density_g/cm³": 5.82}, "site": "cell 8, site 72 (InGa2), an O that was chosen at random, apart from its cell's others", "charges": [{"charge": "+2", "start": {"vacant_O_site_in_the_perfect_film,_which_isn't_the_chosen_one": {"its_metals_(and_how_many_O_each_has)": "Ga at 1.86 Å (5 O), Ga at 1.88 Å (5 O), In at 2.09 Å (6 O)", "Bader_charge_e": -1.27, "electron's_potential_energy_over_the_mean_at_O_eV": 0.66}}, "search": "22 relaxations at neighbouring places, 50 NEBs and 59 saddles, after pooling with another search in this cell", "hops": [{"hop": "the vacancy moves", "saddles_on_the_way": 3, "film's_change": {"furthest_move": "O by 1.99 Å", "move_over_0.5_Å": "5 O and 2 Ga", "bonds_broken": "3 In–O and 4 Ga–O", "bonds_made": "4 In–O and 6 Ga–O"}, "saddle": {"its_unstable_mode_moves_most": "O", "moving_O's_metals": "Ga at 1.77 Å (4 O), Ga at 1.82 Å (4 O)", "atoms_within_3.5_Å_of_the_moving_O_xyz": "O 0.00 0.00 0.00; Ga -1.36 -1.14 -0.01; Ga 0.35 1.35 1.17; O 1.25 -0.10 -2.34; O 1.95 1.76 0.42; Ga 0.81 -1.82 -1.82; O 0.16 0.37 2.72; Ga -0.11 1.18 -2.55; O 1.05 -2.60 -0.18; O -2.87 -0.16 0.10; O -1.10 -1.82 -1.94; O -1.49 1.94 -1.67; In 2.38 -1.70 1.27; In 2.89 0.73 -1.24; Ga -2.82 1.59 -0.50; O -1.56 -2.84 0.73; O -0.34 2.99 1.64", "imaginary_wavenumber_cm⁻¹": 79}, "end": {"metals_about_the_emptied_site": "In2Ga2"}, "end_over_the_start_eV": {"r²SCAN": 1.52, "HSE06": 1.54, "DD-PBE0": 1.56, "HISS": 1.67, "HSE06, relaxed": 1.52}, "barrier_eV": {"r²SCAN": 1.69, "HSE06": 1.65, "DD-PBE0": 1.64, "HISS": 1.61, "HSE06, relaxed": 1.63}, "barrier's_range_across_methods": {"eV": 0.08, "percent_of_their_mean": 5}, "zero-point_change_eV": 0.02, "rates": {"100 °C": {"prefactor_THz": 13.0, "log10_of_the_rate_per_second": {"r²SCAN": -9.7, "HSE06": -9.2, "DD-PBE0": -9.0, "HISS": -8.7, "HSE06, relaxed": -9.0}, "range_in_decades": 1.1}, "250 °C": {"prefactor_THz": 16.0, "log10_of_the_rate_per_second": {"r²SCAN": -3.1, "HSE06": -2.7, "DD-PBE0": -2.6, "HISS": -2.3, "HSE06, relaxed": -2.5}, "range_in_decades": 0.8}, "400 °C": {"prefactor_THz": 18.0, "log10_of_the_rate_per_second": {"r²SCAN": 0.6, "HSE06": 0.9, "DD-PBE0": 1.0, "HISS": 1.2, "HSE06, relaxed": 1.0}, "range_in_decades": 0.6}}, "notes": ["In HISS there is little or no barrier back, so the end wouldn't last."]}, {"hop": "the vacancy moves", "saddles_on_the_way": 1, "film's_change": {"furthest_move": "O by 2.15 Å", "move_over_0.5_Å": "5 O, 6 Ga and 2 In", "bonds_broken": "3 In–O and 7 Ga–O", "bonds_made": "2 In–O and 8 Ga–O"}, "saddle": {"its_unstable_mode_moves_most": "O", "moving_O's_metals": "Ga at 1.77 Å (4 O), In at 2.02 Å (5 O)", "atoms_within_3.5_Å_of_the_moving_O_xyz": "O 0.00 0.00 0.00; Ga -1.28 -0.54 1.10; In -0.24 1.20 -1.61; O -1.34 1.26 1.99; O 1.95 1.45 -1.26; Ga 0.46 1.47 2.40; O -1.83 -1.88 -1.39; O 1.71 0.13 2.47; O -0.65 -1.54 2.52; O -2.27 0.83 -2.19; O -3.12 -0.53 1.00; Ga 1.75 2.84 -0.08; O 0.00 3.27 -0.65", "imaginary_wavenumber_cm⁻¹": 77}, "end": {"metals_about_the_emptied_site": "Ga3"}, "end_over_the_start_eV": {"r²SCAN": 1.95, "HSE06": 1.98, "DD-PBE0": 1.99, "HISS": 2.11, "HSE06, relaxed": 1.95}, "barrier_eV": {"r²SCAN": 2.19, "HSE06": 2.16, "DD-PBE0": 2.15, "HISS": 2.19, "HSE06, relaxed": 2.13}, "barrier's_range_across_methods": {"eV": 0.06, "percent_of_their_mean": 3}, "zero-point_change_eV": 0.04, "rates": {"100 °C": {"prefactor_THz": 2.4, "log10_of_the_rate_per_second": {"r²SCAN": -17.2, "HSE06": -16.7, "DD-PBE0": -16.6, "HISS": -17.1, "HSE06, relaxed": -16.4}, "range_in_decades": 0.8}, "250 °C": {"prefactor_THz": 3.2, "log10_of_the_rate_per_second": {"r²SCAN": -8.6, "HSE06": -8.3, "DD-PBE0": -8.2, "HISS": -8.6, "HSE06, relaxed": -8.0}, "range_in_decades": 0.6}, "400 °C": {"prefactor_THz": 3.5, "log10_of_the_rate_per_second": {"r²SCAN": -3.9, "HSE06": -3.6, "DD-PBE0": -3.5, "HISS": -3.8, "HSE06, relaxed": -3.4}, "range_in_decades": 0.4}}}, {"hop": "the vacancy moves", "saddles_on_the_way": 3, "at_the_highest": "a rearrangement on the way", "film's_change": {"furthest_move": "O by 3.86 Å", "move_over_0.5_Å": "2 O and 1 Ga", "bonds_broken": "2 Ga–O", "bonds_made": "1 In–O and 4 Ga–O"}, "saddle": {"its_unstable_mode_moves_most": "O", "moving_O's_metals": "Ga at 1.91 Å (5 O), In at 2.24 Å (6 O)", "atoms_within_3.5_Å_of_the_moving_O_xyz": "O 0.00 0.00 0.00; Ga 0.79 -1.58 -0.74; In 1.75 1.35 -0.37; Ga -1.63 -1.38 1.12; O 0.13 -2.15 1.12; O 2.23 -0.48 -1.40; Ga 0.99 -1.23 2.51; O 0.55 2.36 -1.79; O -0.35 -2.02 -2.27; O -2.07 0.82 -2.10; O 0.46 0.39 3.20; O -2.08 -0.27 2.53; O -3.07 -1.24 -0.06; Ga -0.56 1.46 -2.92; In -2.35 -1.39 -2.03", "imaginary_wavenumber_cm⁻¹": 97}, "end": {"metals_about_the_emptied_site": "Ga2"}, "end_over_the_start_eV": {"r²SCAN": 1.31, "HSE06": 1.35, "DD-PBE0": 1.35, "HISS": 1.47, "HSE06, relaxed": 1.34}, "barrier_eV": {"r²SCAN": 2.32, "HSE06": 2.47, "DD-PBE0": 2.52, "HISS": 2.76, "HSE06, relaxed": 2.47}, "barrier's_range_across_methods": {"eV": 0.44, "percent_of_their_mean": 18}, "zero-point_change_eV": -0.04, "rates": {"100 °C": {"prefactor_THz": 14.0, "log10_of_the_rate_per_second": {"r²SCAN": -18.2, "HSE06": -20.2, "DD-PBE0": -20.9, "HISS": -24.1, "HSE06, relaxed": -20.2}, "range_in_decades": 6.0}, "250 °C": {"prefactor_THz": 12.0, "log10_of_the_rate_per_second": {"r²SCAN": -9.3, "HSE06": -10.7, "DD-PBE0": -11.2, "HISS": -13.5, "HSE06, relaxed": -10.7}, "range_in_decades": 4.3}, "400 °C": {"prefactor_THz": 11.0, "log10_of_the_rate_per_second": {"r²SCAN": -4.3, "HSE06": -5.5, "DD-PBE0": -5.9, "HISS": -7.6, "HSE06, relaxed": -5.4}, "range_in_decades": 3.3}}}, {"hop": "the vacancy moves", "saddles_on_the_way": 2, "film's_change": {"furthest_move": "O by 2.29 Å", "move_over_0.5_Å": "8 O and 4 Ga", "bonds_broken": "3 Ga–O", "bonds_made": "7 Ga–O"}, "saddle": {"its_unstable_mode_moves_most": "Ga", "moving_O's_metals": "Ga at 2.05 Å (5 O), In at 2.08 Å (5 O), Ga at 2.08 Å (5 O)", "atoms_within_3.5_Å_of_the_moving_O_xyz": "O 0.00 0.00 0.00; Ga 1.67 -1.18 0.07; In -1.36 -1.21 -1.00; Ga -0.61 -0.70 1.86; O 1.28 -0.96 1.93; O 0.74 -2.02 -1.44; Ga 0.62 1.90 -1.76; O -2.26 -1.08 0.99; O 1.32 2.54 -0.28; O 2.97 0.13 -0.38; O 1.63 0.85 -2.86; O -1.03 0.43 3.27", "imaginary_wavenumber_cm⁻¹": 116}, "end": {"metals_about_the_emptied_site": "InGa2"}, "end_over_the_start_eV": {"r²SCAN": 2.11, "HSE06": 2.2, "DD-PBE0": 2.24, "HISS": 2.51, "HSE06, relaxed": 2.2}, "barrier_eV": {"r²SCAN": 2.4, "HSE06": 2.53, "DD-PBE0": 2.58, "HISS": 2.86, "HSE06, relaxed": 2.53}, "barrier's_range_across_methods": {"eV": 0.46, "percent_of_their_mean": 18}, "zero-point_change_eV": -0.05, "rates": {"100 °C": {"prefactor_THz": 9.7, "log10_of_the_rate_per_second": {"r²SCAN": -19.4, "HSE06": -21.1, "DD-PBE0": -21.9, "HISS": -25.6, "HSE06, relaxed": -21.2}, "range_in_decades": 6.2}, "250 °C": {"prefactor_THz": 7.4, "log10_of_the_rate_per_second": {"r²SCAN": -10.3, "HSE06": -11.5, "DD-PBE0": -12.0, "HISS": -14.7, "HSE06, relaxed": -11.5}, "range_in_decades": 4.4}, "400 °C": {"prefactor_THz": 6.6, "log10_of_the_rate_per_second": {"r²SCAN": -5.2, "HSE06": -6.1, "DD-PBE0": -6.5, "HISS": -8.6, "HSE06, relaxed": -6.1}, "range_in_decades": 3.4}}}], "notes": ["The search also has a saddle that r²SCAN converged from a structure to which HSE06 had carried a higher one."]}, {"charge": "0", "start": {"vacant_O_site_in_the_perfect_film": {"its_metals_(and_how_many_O_each_has)": "Ga at 1.85 Å (5 O), Ga at 1.89 Å (5 O), In at 2.13 Å (5 O)", "Bader_charge_e": -1.31, "electron's_potential_energy_over_the_mean_at_O_eV": -0.12}, "trapped_electrons": {"of_the_highest_filled_level": "In with 4 O has 20% (and gains 0.59 e), Ga with 4 O has 20% (and gains 0.59 e)", "closest_of_those_metals": "In–Ga at 2.74 Å, against 3.59 in the perfect film"}}, "search": "13 relaxations at neighbouring places, 12 NEBs and 15 saddles", "ionising": "It can give electrons to the conduction band. In r²SCAN the lowest such way found has its top 0.73 eV over the start. That is only an upper bound, and has no rate, since the band lies well over its true edge at this k-point. That way is lower than any hop that was found at this charge, so in r²SCAN it would probably ionise first.", "hops": [{"hop": "the vacancy moves", "saddles_on_the_way": 1, "film's_change": {"furthest_move": "O by 3.56 Å", "move_over_0.5_Å": "2 O and 1 In", "bonds_broken": "1 In–O and 1 Ga–O", "bonds_made": "1 In–O and 2 Ga–O"}, "saddle": {"its_unstable_mode_moves_most": "O", "moving_O's_metals": "Ga at 2.03 Å (5 O), In at 2.07 Å (5 O), Ga at 2.11 Å (4 O)", "atoms_within_3.5_Å_of_the_moving_O_xyz": "O 0.00 0.00 0.00; Ga -2.00 -0.33 -0.07; In 0.05 1.40 1.52; Ga -0.21 0.82 -1.93; O -1.55 -0.56 -1.95; O -2.05 1.22 1.04; Ga -0.01 -2.56 0.73; O -1.80 -1.98 0.83; O 0.39 -2.80 -1.02; In 2.58 1.11 -1.42; O 2.20 1.68 1.75; O -1.56 2.30 -1.96; O 0.09 0.48 3.40", "imaginary_wavenumber_cm⁻¹": 127}, "end": {"trapped_electrons": {"of_the_highest_filled_level": "In with 3 O has 12% (and gains 0.65 e), Ga with 3 O has 10% (and gains 0.49 e)", "closest_of_those_metals": "In–Ga at 2.89 Å, against 3.32 in the perfect film"}, "metals_about_the_emptied_site": "In2Ga"}, "end_over_the_start_eV": {"r²SCAN": 0.27, "HSE06": 0.4, "DD-PBE0": 0.43, "HISS": 0.57}, "barrier_eV": {"r²SCAN": 1.9, "HSE06": 2.11, "DD-PBE0": 2.22, "HISS": 2.62, "HSE06, relaxed": 2.09}, "barrier's_range_across_methods": {"eV": 0.72, "percent_of_their_mean": 33}, "zero-point_change_eV": -0.13, "rates": {"100 °C": {"prefactor_THz": 2000.0, "log10_of_the_rate_per_second": {"r²SCAN": -10.3, "HSE06": -13.2, "DD-PBE0": -14.7, "HISS": -20.1, "HSE06, relaxed": -12.9}, "range_in_decades": 9.8}, "250 °C": {"prefactor_THz": 1200.0, "log10_of_the_rate_per_second": {"r²SCAN": -3.2, "HSE06": -5.3, "DD-PBE0": -6.3, "HISS": -10.2, "HSE06, relaxed": -5.1}, "range_in_decades": 7.0}, "400 °C": {"prefactor_THz": 920.0, "log10_of_the_rate_per_second": {"r²SCAN": 0.8, "HSE06": -0.8, "DD-PBE0": -1.7, "HISS": -4.7, "HSE06, relaxed": -0.7}, "range_in_decades": 5.4}}, "notes": ["At the end, relaxing in HSE06 led to another structure, with a move of 0.7 Å, so that has no value."]}], "notes": ["Its first way out only rearranged the O about it, while its electrons stayed on the same two metals. The search went on past such minima, and counted them as its own site."]}], "note_on_the_runs": "A run of rough relaxations has up to four, with the time of all and the steps of the longest.", "run_times": ["rough r²SCAN relaxations of a search, in our DFT code, 11 runs (179 atoms): 56 to 581 s each on 8 vCPUs (AMD EPYC, Intel Xeon).", "rough r²SCAN bands, with their saddles and descents, in our DFT code, 62 runs (179 atoms): 120 to 2,849 s each on 8 vCPUs (AMD EPYC, Intel Xeon).", "r²SCAN saddle search and single point, in our DFT code, 7 runs (179 atoms): 192 to 354 s each on 8 vCPUs (AMD EPYC, AMD EPYC 9755, Intel Xeon).", "HSE06 saddle search and single point, in our DFT code, 6 runs (179 atoms): 28 to 96 s each on one H100.", "a rough r²SCAN saddle and its descents, in our DFT code, 3 runs (179 atoms): 356 to 2,119 s each on 4 vCPUs (AMD EPYC, AMD EPYC 9755, Intel Xeon).", "single points in HSE06, DD-PBE0, HISS, with the search for lower states, in our DFT code, 9 runs (179 atoms): 39 to 48 s each on one H100.", "r²SCAN relaxation and single point, in our DFT code, 5 runs (179 atoms): 176 to 655 s each on 8 vCPUs (AMD EPYC, AMD EPYC 9755, Intel Xeon).", "HSE06 relaxation and single point, in our DFT code, 4 runs (179 atoms): 21 to 26 s each on one H100.", "the whole cell's rough r²SCAN force constants, by finite differences, in our DFT code, 7 runs (179 atoms): 197 to 255 s each on one H100.", "single points in HSE06, DD-PBE0, HISS, with the search for lower states, in our DFT code (179 atoms): 857 s on 16 vCPUs (AMD EPYC).", "HSE06 relaxation and single point, in our DFT code (179 atoms): 427 s on 16 vCPUs (AMD EPYC)."]}